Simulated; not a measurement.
{"property": "nucleation of a metal on a surface: a small cluster, flat against heaped", "metal": "Cu", "atoms": 6, "substrate": "bare α-MoO₃(010)", "series": ["Cu clusters on bare α-MoO₃(010), by the number of atoms", "Clusters of 6 atoms on bare α-MoO₃(010), by the metal", "Clusters of 6 Cu atoms, by the substrate"], "slab": "The slab was cut from the bulk crystal, with one double layer of octahedra, of which the lower Mo and two in three of their O are held. Its cell has 72 atoms. The face's indices are those of the setting Pbnm. The slab is one sheet. A metal can give electrons to this oxide's low empty band. Its energies would then depend more on the cell, the k-mesh and any self-trapping, which weren't tested here.", "method": "Plane-wave PAW DFT, with a dipole correction, a 2×2 k-mesh shifted off Γ and 0.03 eV of Gaussian smearing, from which the energies are extrapolated to none. r²SCAN+rVV10 (cutoff 570 eV) chose the structures. PBEsol (510 eV) and rev-vdW-DF2 (510 eV) relaxed those again wherever they give a value, with no wider search. All are on r²SCAN+rVV10's lattice. HSE06+D3(BJ) (510 eV) gives single points on r²SCAN+rVV10's structures. In the DFT code each final energy had a search for lower electronic states with collinear spins, which doesn't try every magnetic order. There is no spin–orbit, zero-point or thermal term, and no vibrations were calculated. The free atom is in each method's lowest state, which needn't be the real atom's.", "search": "The learned potentials PET-MAD-S v1.6.0 and PET-OMat-S v1.0.0 (with D3) and a third one relaxed 510 random, grown and altered starts, and any that split or came within 4.3 Å of its periodic image was dropped. r²SCAN+rVV10 at 450 eV on a 1×1 k-mesh shifted off Γ began to relax 24 of their low structures, and went on with 8, of which 3 had the full settings. A potential also chose some of the relaxations' steps, but every structure here ends on DFT's own forces (at most 0.06 eV/Å, or 0.08 in the other relaxed methods).", "definitions": "A cluster is heaped if an atom sits on top of others, or stands over 1.2 Å above one and clearly further from the slab, so an upright one counts. Any other is called flat, and can be tilted, puckered or even three-dimensional. Either may be a saddle. One under which a bond of the slab has parted counts apart, as reacted. Reactions, alloying and defects weren't searched for. But for their difference, the energies are of the lower of flat and heaped, and a positive binding is a gain.", "known_errors": "This method missed our own marks against measurements. In r²SCAN+rVV10, dimers' binding on metals had a median error of 47% (0.09 eV; always guessing the measured median gives 34%), too strong in 6 of 14, with the right sign in 10 of 11 changes over 0.1 eV. Lone atoms' binding, nearly all on metals, had a median error of 26% (0.53 eV; always guessing the measured median gives 15%), too strong in 21 of 26, with the right sign in 48 of 62 changes over 0.1 eV. Whether the flat cluster of six is the lower gave the observed wetting in 50 of 59 pairs, and wrongly said 'wets' in 9 and 'does not wet' in 0, while guessing that metals alone are wetted gets 50. No nitride, silica or passivated face was among these. A search of twice the effort from another seed, on 25 random pairs of this sort, ended over 0.1 eV lower for 8 of 129 structures and as much higher for 1 (by at most 1.2 eV, or 11% of that one's binding against free atoms). It found 6 forms that the first hadn't, and missed 3. With a denser mesh (and a metal one layer thicker) or a wider sheet, the binding per atom of 12 clusters of four against free atoms moved by at most 0.09 eV (2%). Heaped less flat moved by at most 0.11 eV (10% of its mean size), but for one case whose new search missed the lowest heap, by 2.0 eV.", "doubts": ["Some of these results are doubtful; see the notes after them."], "energies_eV": {"heaped less flat, for the whole cluster (positive if flat is lower)": {"r²SCAN+rVV10": 0.2, "PBEsol": 0.16, "rev-vdW-DF2": 0.11, "HSE06+D3(BJ)": -0.1}, "binding per atom, against lone adatoms": {"r²SCAN+rVV10": 0.11, "PBEsol": 0.09, "rev-vdW-DF2": 0.02, "HSE06+D3(BJ)": 0.17}, "binding of the last atom, against a lone adatom": {"r²SCAN+rVV10": 0.6, "PBEsol": 0.46, "rev-vdW-DF2": 0.51}, "energy per atom over the bulk metal": {"r²SCAN+rVV10": 1.0, "PBEsol": 0.99, "rev-vdW-DF2": 0.87}, "binding per atom, against free atoms": {"r²SCAN+rVV10": 3.14, "PBEsol": 3.09, "rev-vdW-DF2": 2.73, "HSE06+D3(BJ)": 2.46}, "binding against two clusters, of 4 and 2 atoms": {"r²SCAN+rVV10": -0.08, "PBEsol": -0.24, "rev-vdW-DF2": -0.33, "HSE06+D3(BJ)": -0.08}, "binding against two clusters, of 3 and 3 atoms": {"r²SCAN+rVV10": 0.44, "PBEsol": 0.78, "rev-vdW-DF2": 0.72}}, "agreement_on_the_sign": {"heaped less flat, for the whole cluster (positive if flat is lower)": "the methods disagree", "binding per atom, against lone adatoms": "too close to tell, as a value is within 0.04 eV of zero"}, "structures_in_r²SCAN+rVV10": {"surface_cell_ang": [[11.04, 0.0], [0.0, 11.71]], "flat": {"shape": "planar", "raised_atoms": 0, "distances_between_neighbours_ang": [2.29, 2.29, 2.3, 2.3, 2.34, 2.37, 2.38, 2.51, 2.54], "each_atom's_nearest_in_the_slab_ang": ["O 1.95, O 2.04", "O 1.92", "O 1.83", "O 1.91", "O 1.94, O 2.05", "O 1.83"], "heights_over_the_clean_slab's_highest_atom_but_H_ang": [0.91, 1.31, 1.21, 1.25, 0.91, 1.24], "largest_move_of_a_slab_atom_but_H_ang": 0.48, "bader_charge_e": 2.21, "atoms'_Hirshfeld_moments_muB": [0.0, 0.0, 0.0, 0.0, 0.0, 0.0], "moment_of_the_cell_muB": 0.0, "highest_filled_and_lowest_empty_level_on_the_mesh_from_the_vacuum_eV": [-5.41, -5.19], "binding_within_the_cluster_lifted_off_and_frozen_eV": 11.17, "binding_of_that_frozen_cluster_to_the_slab_eV": 7.65, "distance_to_its_periodic_image_ang": 5.5, "atoms_from_its_middle_ang": ["Cu -1.87 -1.02 -0.23", "Cu 0.64 -0.99 0.17", "Cu -2.93 0.99 0.07", "Cu -0.63 0.98 0.11", "Cu 1.85 1.02 -0.23", "Cu 2.93 -0.98 0.10"], "nearest_slab_atoms_ang": ["O -3.85 2.03 -1.12", "O 3.85 -2.03 -1.08", "O 0.34 2.07 -1.12", "O -0.33 -2.03 -1.12", "O 3.36 1.88 -1.11", "O -3.36 -1.88 -1.13", "Mo -0.01 -1.80 -2.85", "Mo 3.65 1.77 -2.81", "Mo -3.64 -1.75 -2.83", "O -0.02 -0.01 -2.91", "Mo 3.73 -2.17 -2.81", "Mo -3.72 2.17 -2.85", "Mo 0.02 2.16 -2.87", "O -3.67 0.02 -2.98", "O 3.70 -0.04 -2.96", "O 1.82 1.90 -3.42", "O -1.84 -1.98 -3.46"]}, "heaped": {"shape": "three-dimensional", "raised_atoms": 1, "distances_between_neighbours_ang": [2.25, 2.33, 2.34, 2.34, 2.35, 2.37, 2.43, 2.44, 2.63, 2.69, 3.22], "each_atom's_nearest_in_the_slab_ang": ["O 1.83", "O 1.86", "O 1.89, O 2.05", "O 1.91", "O 1.95, O 2.03", "O 3.48"], "heights_over_the_clean_slab's_highest_atom_but_H_ang": [1.3, 1.28, 0.96, 1.38, 0.82, 2.8], "largest_move_of_a_slab_atom_but_H_ang": 0.45, "bader_charge_e": 2.1, "atoms'_Hirshfeld_moments_muB": [0.0, 0.0, 0.0, 0.0, 0.0, 0.0], "moment_of_the_cell_muB": 0.0, "highest_filled_and_lowest_empty_level_on_the_mesh_from_the_vacuum_eV": [-5.09, -4.82], "binding_within_the_cluster_lifted_off_and_frozen_eV": 11.28, "binding_of_that_frozen_cluster_to_the_slab_eV": 7.34, "distance_to_its_periodic_image_ang": 6.2, "atoms_from_its_middle_ang": ["Cu 0.63 1.09 -0.13", "Cu -2.06 1.11 -0.14", "Cu -1.64 -1.18 -0.46", "Cu 0.96 -1.14 -0.04", "Cu 2.83 0.19 -0.60", "Cu -0.72 -0.07 1.38"], "nearest_slab_atoms_ang": ["O 0.19 2.26 -1.45", "O -3.21 1.95 -1.34", "O -3.11 -1.89 -1.42", "O -0.03 -2.01 -1.43", "O 3.73 1.70 -1.44", "O 3.74 -1.44 -1.39", "O 3.88 0.08 -3.50", "O 0.21 0.07 -3.16", "Mo 3.88 -1.65 -3.10", "Mo 0.19 -1.71 -3.17", "Mo -3.44 1.87 -3.06", "Mo 0.21 2.30 -3.19", "Mo -3.45 -2.05 -3.11", "O -1.61 -1.92 -3.72", "Mo 3.89 2.16 -3.11"]}}, "states_in_HSE06+D3(BJ)": {"flat": {"moment_of_the_cell_muB": 0.0, "highest_filled_and_lowest_empty_level_on_the_mesh_from_the_vacuum_eV": [-5.6, -5.13]}, "heaped": {"moment_of_the_cell_muB": 0.0, "highest_filled_and_lowest_empty_level_on_the_mesh_from_the_vacuum_eV": [-5.17, -4.69]}, "clean slab": {"band_edges_from_the_vacuum_on_a_2x2_mesh_through_Gamma_eV": [-9.62, -6.35]}, "D3's_part_of_heaped_less_flat_which_can_jump_with_coordination_eV": 0.01}, "lone_adatom": {"binding_against_the_free_atom_eV": {"r²SCAN+rVV10": 3.03, "PBEsol": 3.0, "rev-vdW-DF2": 2.71, "HSE06+D3(BJ)": 2.29}, "in_r²SCAN+rVV10": {"each_atom's_nearest_in_the_slab_ang": ["O 1.82, O 1.84"], "heights_over_the_clean_slab's_highest_atom_but_H_ang": [0.73], "largest_move_of_a_slab_atom_but_H_ang": 0.28, "bader_charge_e": 0.87, "atoms'_Hirshfeld_moments_muB": [0.0], "moment_of_the_cell_muB": 1.0, "highest_filled_and_lowest_empty_level_on_the_mesh_from_the_vacuum_eV": [-6.0, -5.76]}}, "free_atom's_unpaired_electrons": {"r²SCAN+rVV10": 1.0, "PBEsol": 1.0, "rev-vdW-DF2": 1.0, "HSE06+D3(BJ)": 1.0}, "bulk_metal_cohesive_energy_eV": {"r²SCAN+rVV10": 4.14, "PBEsol": 4.08, "rev-vdW-DF2": 3.6}, "clean_slab_in_r²SCAN+rVV10": {"band_edges_from_the_vacuum_on_a_2x2_mesh_through_Gamma_eV": [-8.91, -6.58]}, "other_runs": "Those of the lone adatom, the clean slab and the other references are in this pair's record of two atoms, and each smaller cluster's in its own.", "notes_on_the_results": {"doubts": ["Under the flat cluster of 5, a slab atom over 4.5 Å away moved by 0.5 Å, so its energy may include a change of the surface itself.", "An atom of the heaped cluster of 5 lies 1.2 Å below the slab's highest atom but H, and so in the surface or a hollow of it.", "Under the flat cluster, a slab atom over 4.5 Å away moved by 0.5 Å, so its energy may include a change of the surface itself.", "Under the heaped cluster, a slab atom over 4.5 Å away moved by 0.5 Å, so its energy may include a change of the surface itself.", "The lowest cluster of 5 lies at another depth than this size's, by over 1.5 Å. So a binding that counts from such a one includes a change of place, and can be large and of either sign.", "The program questioned the state or energy of the lone adatom in r²SCAN+rVV10 (unconfirmed_state), the lone adatom in HSE06+D3(BJ) (dispersion_reference_change, gap_may_close, unconfirmed_state), the flat cluster of 5 in r²SCAN+rVV10 (unconfirmed_state), the flat cluster in HSE06+D3(BJ) (dispersion_reference_change, gap_may_close), the heaped cluster in HSE06+D3(BJ) (dispersion_reference_change, gap_may_close) and the clean slab in HSE06+D3(BJ) (dispersion_reference_change)."]}, "run_times": ["relaxations with a learned potential, and not DFT, 5 runs (78 atoms): 2 to 21 s each on one shared H100.", "search for a cluster's structures on the learned potential PET-MAD-S v1.6.0 (78 atoms): 1,091 s on 8 vCPUs (AMD EPYC).", "search for a cluster's structures on the learned potential PET-OMat-S v1.0.0 (78 atoms): 534 s on 8 vCPUs (Intel Xeon).", "r²SCAN+rVV10 points of a first look at a cluster, in the DFT code, 9 runs (78 atoms): 113 to 407 s each on 8 vCPUs (AMD EPYC, Intel Xeon).", "r²SCAN+rVV10 points of a first look at a cluster (first steps chosen on PET-OMat-S v1.0.0, corrected to them), in the DFT code, 7 runs (78 atoms): 133 to 452 s each on 8 vCPUs (AMD EPYC, Intel Xeon).", "r²SCAN+rVV10 points of a first look at a cluster (first steps chosen on PET-MAD-S v1.6.0, corrected to them), in the DFT code, 8 runs (78 atoms): 122 to 310 s each on 8 vCPUs (AMD EPYC, AMD EPYC 9755, Intel Xeon).", "r²SCAN+rVV10 points that relax a cluster (first steps chosen on PET-OMat-S v1.0.0, corrected to them), in the DFT code, 3 runs (78 atoms): 600 to 1,118 s each on 8 vCPUs (AMD EPYC 9755, Intel Xeon).", "r²SCAN+rVV10 points that relax a cluster, in the DFT code (78 atoms): 199 s on 8 vCPUs (Intel Xeon).", "r²SCAN+rVV10 points that relax a cluster (first steps chosen on PET-MAD-S v1.6.0, corrected to them), in the DFT code, 4 runs (78 atoms): 178 to 938 s each on 8 vCPUs (AMD EPYC, AMD EPYC 9755, Intel Xeon).", "r²SCAN+rVV10 points that relax a cluster, with the search for lower states, in the DFT code (78 atoms): 629 s on 16 vCPUs (Intel Xeon 6975P-C).", "r²SCAN+rVV10 points that relax a cluster, with the search for lower states (first steps chosen on PET-MAD-S v1.6.0, corrected to them), in the DFT code, 2 runs (78 atoms): 642 to 1,459 s each on 16 vCPUs (Intel Xeon).", "PBEsol points that relax a cluster, with the search for lower states, in the DFT code (78 atoms): 166 s on 16 vCPUs (AMD EPYC).", "rev-vdW-DF2 points that relax a cluster, with the search for lower states, in the DFT code (78 atoms): 359 s on 16 vCPUs (Intel Xeon).", "HSE06+D3(BJ) single point of a cluster on its slab, with the search for lower states, in the DFT code, 2 runs (78 atoms): 2,806 to 3,347 s each on 32 vCPUs (AMD EPYC 9755, Intel Xeon).", "r²SCAN+rVV10 single points of a cluster lifted off its slab, with the search for lower states, in the DFT code, 2 runs (6 atoms): 172 to 323 s each on 8 vCPUs (AMD EPYC 9755).", "PBEsol points that relax a cluster, with the search for lower states (first steps chosen on PET-MAD-S v1.6.0, corrected to them), in the DFT code (78 atoms): 403 s on 16 vCPUs (Intel Xeon Platinum 8488C).", "rev-vdW-DF2 points that relax a cluster, with the search for lower states (first steps chosen on PET-MAD-S v1.6.0, corrected to them), in the DFT code (78 atoms): 265 s on 16 vCPUs (AMD EPYC)."]}